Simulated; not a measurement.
{"series": "Pairs of an interstitial H with a defect between the sites in bixbyite In2O3, at the charge +1", "what_changes": "the partner", "about": "These values are gathered from the members' own records, and the series may have further members that aren't given here. A pair of members is compared in the methods that have both. The methods disagree on it if two put it in opposite orders, each by more than any stated margin, and it's otherwise too close to tell if one is within that margin. Signs are counted likewise. A percentage is null where the mean size is within the margin. Agreement between methods doesn't show that they're right.", "quantities": [{"quantity": "the relaxation volume with the Fermi level tied to the conduction band's edge, in Å³", "methods_and_checks": ["Plane-wave PAW DFT, from supercells' stresses, with each method on its own lattice. Against measurements, and as a share of their mean size, HSE06 missed the volumes of 12 dopants in Si, Ge, GaAs and diamond by 20% on average, the pressure shifts of 16 levels in Si, Ge, GaAs and InP by 19%, and the traceless dipoles of 6 defects in Si and diamond by 26%, with every clear sign right. Most of those levels' shifts are largely the band's own. No other host was checked, and so no oxide or nitride."], "members": [{"member": "an interstitial F", "HSE06": 16.7, "DD-r²SCAN": 16.5, "HSEsol": 15.6}, {"member": "an interstitial O", "HSE06": 17.6, "DD-r²SCAN": 16.8, "r²SCAN": 17.0}], "agreement": {"margin": 0.7, "all methods": {"on_each_member's_sign": {"agree": 2, "disagree": 0}, "on_each_pair's_order": {"agree": 0, "disagree": 0, "too_close_to_tell": 1}}, "DD-r²SCAN against HSE06": {"on_each_member's_sign": {"agree": 2, "disagree": 0}, "on_each_pair's_order": {"agree": 0, "disagree": 0, "too_close_to_tell": 1}, "mean_difference": -0.5, "mean_absolute_difference_as_percent_of_the_mean_size": 2.9, "mean_absolute_difference_in_changes_between_members_as_percent_of_their_mean_size": 66.7}}}]}